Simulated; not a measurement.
{"series": "Adsorption of iPrOH on β-Ga₂O₃(010)", "what_changes": "how the surface is ended", "about": "These values are gathered from the members' own records, and the series may have further members that aren't given here. A pair of members is compared in the methods that have both. The methods disagree on it if two put it in opposite orders, each by more than any stated margin, and it's otherwise too close to tell if one is within that margin. Signs are counted likewise. A percentage is null where the mean size is within the margin. Agreement between methods doesn't show that they're right.", "quantities": [{"quantity": "adsorption energy, in eV", "methods_and_checks": ["Plane-wave PAW DFT, with one adsorbate in a periodic slab's cell. A learned potential proposed the poses, r²SCAN+rVV10 relaxed the best, and the other functionals took its lowest structure, which they relaxed again on metals and left as it was elsewhere, so another form may be lower in them. Each value is for the lowest structure found in which the adsorbate stays whole, counted from the clean slab and the free adsorbate, and is negative for binding. A member that reacted in every start, or in effect in its lowest structure, is missing. Reactions weren't searched for and no barrier was calculated, so a member with no remark on a lower product may be only metastable too. Members can also differ in their cell, as each one's coverage shows, and unlike surfaces in their slab's thickness and in how fully they're ended."], "members": [{"member": "bare β-Ga₂O₃(010)", "note": "0.7 per nm²; O bonded to the surface's Ga at 1.94 Å, hydrogen-bonded; counted from a metastable form of the clean slab", "r²SCAN+rVV10": -2.12, "rev-vdW-DF2": -1.85, "RPBE-D3": -1.67, "HSE06-D3": -2.03, "ωB97M-V": -2.07}, {"member": "fluorinated β-Ga₂O₃(010), with 2.9 terminal F and 8.7 bridging F per nm²", "note": "0.7 per nm²; O bonded to the surface's Ga at 1.89 Å, hydrogen-bonded, with 1 Ga–F bond of the slab opened; counted from a metastable form of the clean slab; its class is unchecked against measurements", "r²SCAN+rVV10": -2.03, "rev-vdW-DF2": -1.78, "RPBE-D3": -1.51, "HSE06-D3": -1.89, "ωB97M-V": -1.95}, {"member": "hydroxylated β-Ga₂O₃(010), with 5.8 terminal OH and 5.8 bridging OH per nm²", "note": "0.7 per nm²; O bonded to the surface's Ga at 2.12 Å, hydrogen-bonded; counted from a metastable form of the clean slab; its class is unchecked against measurements", "r²SCAN+rVV10": -1.19, "rev-vdW-DF2": -0.95, "RPBE-D3": -0.89, "HSE06-D3": -1.04, "ωB97M-V": -1.16}], "agreement": {"margin": 0.05, "all methods": {"on_each_member's_sign": {"agree": 3, "disagree": 0}, "on_each_pair's_order": {"agree": 3, "disagree": 0}}, "rev-vdW-DF2 against r²SCAN+rVV10": {"on_each_member's_sign": {"agree": 3, "disagree": 0}, "on_each_pair's_order": {"agree": 3, "disagree": 0}, "mean_difference": 0.253, "mean_absolute_difference_as_percent_of_the_mean_size": 14.2, "mean_absolute_difference_in_changes_between_members_as_percent_of_their_mean_size": 3.2}, "RPBE-D3 against r²SCAN+rVV10": {"on_each_member's_sign": {"agree": 3, "disagree": 0}, "on_each_pair's_order": {"agree": 3, "disagree": 0}, "mean_difference": 0.423, "mean_absolute_difference_as_percent_of_the_mean_size": 23.8, "mean_absolute_difference_in_changes_between_members_as_percent_of_their_mean_size": 23.7}, "HSE06-D3 against r²SCAN+rVV10": {"on_each_member's_sign": {"agree": 3, "disagree": 0}, "on_each_pair's_order": {"agree": 3, "disagree": 0}, "mean_difference": 0.127, "mean_absolute_difference_as_percent_of_the_mean_size": 7.1, "mean_absolute_difference_in_changes_between_members_as_percent_of_their_mean_size": 6.5}, "ωB97M-V against r²SCAN+rVV10": {"on_each_member's_sign": {"agree": 3, "disagree": 0}, "on_each_pair's_order": {"agree": 3, "disagree": 0}, "mean_difference": 0.0533, "mean_absolute_difference_as_percent_of_the_mean_size": 3.0, "mean_absolute_difference_in_changes_between_members_as_percent_of_their_mean_size": 5.4}}}]}